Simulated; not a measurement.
{"formula": "Ti4V3Ni5", "space_group": "Amm2", "property": "orbital make-up of the electronic states", "method": {"name": "r²SCAN, with Löwdin's projections of the states", "program": "our DFT code", "known_error": "In our tests on 61 crystals, our DFT code and VASP agreed within 0.05 eV on a centre and 1 point on a share nine times in ten, but another choice of orbitals often changes a share by 10 to 60% of itself, and typically moves a centre by 0.1 eV, or by 0.3 for an early metal's d and 0.7 for a metal's p."}, "notes": ["Our DFT code projects the states on free atoms' orbitals, made orthogonal by Löwdin's method, and our own script averages over energy, so counts and shares are approximate.", "A shell's centre is the mean energy of the middle 80% of its filled states, over all its element's atoms, and its marks are the means around their 10% and 90% points. Its count includes its share of the bonds, so a formally empty shell has one too.", "Energies are from the Fermi level, and states are counted down to −12 eV, or −17 for Ti 3d and V 3d. A shell may have gaps between its marks, so its centre is a mean and needn't be a level. Weight in a distant band can pull a mark far out, and the centre too.", "Densities of states are of both spins, and are converged to about 5%, except beside narrow peaks and in dips. Those at the Fermi level are averaged over about 0.1 eV, so beside a steep edge they take in its tail.", "The rest of the states lies in shells that aren't named, such as most elements' outer s, or in no orbital, as between the atoms. Most metals' empty p shells aren't projected on, so their neighbours' counts and shares take in part of that weight.", "The remaining notes are on the crystal's structure and ground state.", "r²SCAN can give a metal moments that are too large, or that the real one lacks, and can choose the wrong order."], "caution": "The crystal's structure or ground state is in some doubt; see the notes after the results.", "values": {"filled_shells": {"Ti 3d": {"electrons_per_atom": 2.9, "centre_eV": -1.69, "lower_mark_eV": -4.0, "upper_mark_eV": -0.3}, "V 3d": {"electrons_per_atom": 4.0, "centre_eV": -1.89, "lower_mark_eV": -4.0, "upper_mark_eV": -0.4}, "Ni 3d": {"electrons_per_atom": 8.8, "centre_eV": -2.68, "lower_mark_eV": -3.9, "upper_mark_eV": -1.2}}, "states_at_the_fermi_level_per_eV_per_atom": 0.99, "mean_states_per_eV_per_atom_in_ranges_from_the_fermi_level": {"−1.5 to 0 eV": 1.08, "−0.3 to 0 eV": 0.98, "0 to 0.3 eV": 1.03, "0 to 1.5 eV": 1.13}, "shares_at_the_fermi_level_percent": {"Ti 3d": 37, "V 3d": 27, "Ni 3d": 26, "the rest": 11}, "states_at_the_fermi_level_per_eV_per_atom_of_its_element": {"Ti 3d": 1.08, "V 3d": 1.05, "Ni 3d": 0.63}}, "structure": {"cell": {"a": 7.791, "b": 4.839, "c": 8.419}, "sites": [["Ti", "4c", 0.1886, 0, 0], ["Ti", "4c", 0.3224, 0, 0.3349], ["V", "2a", 0, 0, 0.4713], ["V", "4c", 0.2519, 0, 0.6617], ["Ni", "2b", 0.5, 0, 0.8352], ["Ni", "4d", 0, 0.2469, 0.2364], ["Ni", "4e", 0.5, 0.243, 0.0794]], "relaxed_in": "r²SCAN", "starting_structure": "a guess, made by putting other elements into another crystal's structure, and relaxing or resizing it with learned potentials"}, "ground_state": {"method": "r²SCAN", "program": "our DFT code", "energy_above_hull_meV_per_atom": 43, "magnetic_order": "antiferromagnetic", "kind_of_order_is_decided_in_this_method": false}, "notes_on_the_results": {"notes": ["Within 1.5 eV of the Fermi level the density of states, per eV and atom and averaged over about 0.1 eV, is highest (1.49) at −1.40 eV. Within 1.5 eV of the Fermi level it is lowest (0.87) at −0.75 eV.", "The remaining notes are on the crystal's structure and ground state.", "The magnetic order is undecided, since the lowest states are too close to rank with confidence."]}, "run_times": {"this_property": ["Our DFT code, r²SCAN single point with density of states (24 atoms, 200 k-points, 1,008-point k-mesh for the density of states, spin-polarised): 5.6 min on 16 vCPUs (AMD EPYC)."]}}